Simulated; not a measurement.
{"series": "Adsorption of CF2 on fluorinated crystalline oxides, beyond DFT", "what_changes": "the oxide", "about": "These values are gathered from the members' own records, and the series may have further members that aren't given here. A pair of members is compared in the methods that have both. The methods disagree on it if two put it in opposite orders, each by more than any stated margin, and it's otherwise too close to tell if one is within that margin. Signs are counted likewise. A percentage is null where the mean size is within the margin. Agreement between methods doesn't show that they're right.", "quantities": [{"quantity": "adsorption energy, in eV", "methods_and_checks": ["Plane-wave PAW DFT, with one adsorbate in a periodic slab's cell. A learned potential proposed the poses, r²SCAN+rVV10 relaxed the best, and the other functionals took its lowest structure, which they relaxed again on metals and left as it was elsewhere, so another form may be lower in them. Each value is for the lowest structure found in which the adsorbate stays whole, counted from the clean slab and the free adsorbate, and is negative for binding. A member that reacted in every start, or in effect in its lowest structure, is missing. Reactions weren't searched for and no barrier was calculated, so a member with no remark on a lower product may be only metastable too. Members can also differ in their cell, as each one's coverage shows, and unlike surfaces in their slab's thickness and in how fully they're ended. The methods beyond DFT are single points on r²SCAN+rVV10's structures. The RPA takes the whole slab and PBEsol's orbitals, and rSE adds renormalised single excitations. A CCSD(T)-corrected value is RPA+rSE's on the slab, or failing that r²SCAN+rVV10's, plus CCSD(T)'s difference from it on a capped cluster."], "members": [{"member": "fluorinated α-Al₂O₃(0001), with 15.3 bridging F per nm²", "note": "0.7 per nm²; no bond to the surface; in r²SCAN+rVV10 its class is unchecked against measurements; in RPA+rSE its class is unchecked against measurements", "RPA+rSE": -0.14, "RPA": -0.1, "r²SCAN+rVV10": -0.18, "rev-vdW-DF2": -0.12, "RPBE-D3": -0.1, "HSE06-D3": -0.14, "ωB97M-V": -0.16}, {"member": "fluorinated monoclinic HfO₂(-111), with 18.3 F per nm²", "note": "0.8 per nm²; C bonded to the surface's Hf at 2.49 Å; counted from a metastable form of the clean slab; in r²SCAN+rVV10 its class is unchecked against measurements; in RPA+rSE its class is unchecked against measurements", "RPA+rSE": -0.88, "RPA": -0.7, "r²SCAN+rVV10": -1.03, "rev-vdW-DF2": -0.79, "RPBE-D3": -0.49, "HSE06-D3": -0.88, "ωB97M-V": -0.91}], "agreement": {"margin": 0.05, "all methods": {"on_each_member's_sign": {"agree": 2, "disagree": 0}, "on_each_pair's_order": {"agree": 1, "disagree": 0}}, "RPA against RPA+rSE": {"on_each_member's_sign": {"agree": 2, "disagree": 0}, "on_each_pair's_order": {"agree": 1, "disagree": 0}, "mean_difference": 0.11, "mean_absolute_difference_as_percent_of_the_mean_size": 21.6, "mean_absolute_difference_in_changes_between_members_as_percent_of_their_mean_size": 18.9}, "r²SCAN+rVV10 against RPA+rSE": {"on_each_member's_sign": {"agree": 2, "disagree": 0}, "on_each_pair's_order": {"agree": 1, "disagree": 0}, "mean_difference": -0.095, "mean_absolute_difference_as_percent_of_the_mean_size": 18.6, "mean_absolute_difference_in_changes_between_members_as_percent_of_their_mean_size": 14.9}, "rev-vdW-DF2 against RPA+rSE": {"on_each_member's_sign": {"agree": 2, "disagree": 0}, "on_each_pair's_order": {"agree": 1, "disagree": 0}, "mean_difference": 0.055, "mean_absolute_difference_as_percent_of_the_mean_size": 10.8, "mean_absolute_difference_in_changes_between_members_as_percent_of_their_mean_size": 9.5}, "RPBE-D3 against RPA+rSE": {"on_each_member's_sign": {"agree": 2, "disagree": 0}, "on_each_pair's_order": {"agree": 1, "disagree": 0}, "mean_difference": 0.215, "mean_absolute_difference_as_percent_of_the_mean_size": 42.2, "mean_absolute_difference_in_changes_between_members_as_percent_of_their_mean_size": 47.3}, "HSE06-D3 against RPA+rSE": {"on_each_member's_sign": {"agree": 2, "disagree": 0}, "on_each_pair's_order": {"agree": 1, "disagree": 0}, "mean_difference": 0.0, "mean_absolute_difference_as_percent_of_the_mean_size": 0.0, "mean_absolute_difference_in_changes_between_members_as_percent_of_their_mean_size": 0.0}, "ωB97M-V against RPA+rSE": {"on_each_member's_sign": {"agree": 2, "disagree": 0}, "on_each_pair's_order": {"agree": 1, "disagree": 0}, "mean_difference": -0.025, "mean_absolute_difference_as_percent_of_the_mean_size": 4.9, "mean_absolute_difference_in_changes_between_members_as_percent_of_their_mean_size": 1.4}}}]}